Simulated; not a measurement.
{"series": "Local modes of N_i(-1) across hosts", "what_changes": "the host", "about": "These values are gathered from the members' own records, and the series may have further members that aren't given here. A pair of members is compared in the methods that have both. The methods disagree on it if two put it in opposite orders, each by more than any stated margin, and it's otherwise too close to tell if one is within that margin. Signs are counted likewise. A percentage is null where the mean size is within the margin. Agreement between methods doesn't show that they're right.", "quantities": [{"quantity": "the harmonic wavenumber of the highest local vibrational mode of the defect's light atoms and their neighbours, in cm⁻¹", "methods_and_checks": ["Plane-wave PAW DFT in VASP, by finite displacements, in cells of 64 to 224 sites. Each method relaxes the defect itself, on one fixed lattice. A mode counts as local only outside the host's phonon bands, so a defect with none may still vibrate faster than one whose mode lies in a gap between them. Another method's value is for the mode that is highest in r²SCAN, though it may not be that method's own highest. It's r²SCAN's value times their ratio, which may be from a smaller cell or fewer k-points. A small v is a vacancy. For modes of heavier atoms, r²SCAN passed a check against 45 measured lines in semiconductors, with none in an oxide. It found no mode for one. Its harmonic values of the rest were 2.0% off on average and 9% at worst, and its changes between defects in one host were 8% off, with the right sign in 269 of the 270 that were over 3%. HSE06 was about 2% off, and PBEsol and RPBE 3 to 4% too low."], "members": [{"member": "3C-SiC", "note": "In r²SCAN it lies 42% above the host's phonon bands. The light atom with the largest share is N (66%), which is nearest to C at 1.43 Å and Si at 1.61 Å.", "r²SCAN": 1368.0, "HSE06": 1392.0, "PBEsol": 1338.0, "RPBE": 1331.0}, {"member": "4H-SiC", "note": "In r²SCAN it lies 37% above the host's phonon bands. The light atom with the largest share is N (65%), which is nearest to C at 1.44 Å and Si at 1.64 Å.", "r²SCAN": 1310.0, "PBEsol": 1309.0, "RPBE": 1288.0}, {"member": "Hf₀.₅Zr₀.₅O₂ in hafnia's polar orthorhombic form, with Hf and Zr in alternate (001) planes", "note": "In r²SCAN it lies 18% above the host's phonon bands. The light atom with the largest share is N (50%), which is nearest to O at 1.47 Å and Zr at 2.09 Å.", "r²SCAN": 921.0, "HSE06": 982.0, "PBEsol": 920.0, "RPBE": 905.0}, {"member": "cubic BN", "note": "In r²SCAN it lies 27% above the host's phonon bands. The light atom with the largest share is N (48%), which is nearest to N at 1.31 Å and B at 1.39 Å.", "r²SCAN": 1668.0, "HSE06": 1701.0, "PBEsol": 1649.0, "RPBE": 1647.0}, {"member": "diamond", "note": "In r²SCAN it lies 38% above the host's phonon bands. The light atom with the largest share is N (41%), which is nearest to C at 1.27 Å and C at 1.37 Å. It probably has at least one mode outside the host's bands that wasn't calculated, and so isn't listed.", "r²SCAN": 1868.0, "HSE06": 1885.0, "PBEsol": 1839.0, "RPBE": 1842.0}, {"member": "monoclinic HfO₂", "note": "In r²SCAN it lies 8% above the host's phonon bands. The light atom with the largest share is N (52%), which is nearest to O at 1.50 Å and Hf at 2.09 Å. Its form may be metastable in r²SCAN.", "r²SCAN": 886.0, "HSE06": 942.0, "PBEsol": 886.0, "RPBE": 849.0}, {"member": "monoclinic ZrO₂", "note": "In r²SCAN it lies 11% above the host's phonon bands. The light atom with the largest share is N (52%), which is nearest to O at 1.49 Å and Zr at 2.11 Å. Its form may be metastable in r²SCAN.", "r²SCAN": 893.0, "HSE06": 953.0, "PBEsol": 902.0, "RPBE": 869.0}, {"member": "silicon", "note": "In r²SCAN it lies 135% above the host's phonon bands. The light atom with the largest share is N (80%), which is nearest to Si at 1.64 Å and Si at 1.64 Å.", "r²SCAN": 1221.0, "HSE06": 1228.0, "PBEsol": 1137.0, "RPBE": 1145.0}, {"member": "wurtzite AlN", "note": "In r²SCAN it lies 25% above the host's phonon bands. The light atom with the largest share is N (54%), which is nearest to N at 1.51 Å and Al at 1.75 Å.", "r²SCAN": 1121.0, "HSE06": 1162.0, "PBEsol": 1106.0, "RPBE": 1099.0}, {"member": "wurtzite GaN", "note": "In r²SCAN it lies 43% above the host's phonon bands. The light atom with the largest share is N (44%), which is nearest to N at 1.45 Å and Ga at 1.84 Å.", "r²SCAN": 1062.0, "HSE06": 1120.0, "PBEsol": 1073.0, "RPBE": 1061.0}, {"member": "zinc-blende GaAs", "note": "In r²SCAN it lies 184% above the host's phonon bands. The light atom with the largest share is N (91%), which is nearest to As at 1.84 Å and Ga at 1.86 Å.", "r²SCAN": 810.0, "HSE06": 815.0, "PBEsol": 773.0, "RPBE": 761.0}, {"member": "α-Al₂O₃", "note": "In r²SCAN it lies 18% above the host's phonon bands. The light atom with the largest share is N (37%), which is nearest to O at 1.49 Å and Al at 1.84 Å.", "r²SCAN": 1033.0, "HSE06": 1080.0, "PBEsol": 1003.0, "RPBE": 998.0}, {"member": "α-quartz SiO₂", "note": "In r²SCAN it lies in the gap between the host's phonon bands, from 861 to 1062 cm⁻¹. The light atom with the largest share is N (52%), which is nearest to O at 1.46 Å and Si at 1.70 Å.", "r²SCAN": 989.0, "HSE06": 1067.0, "PBEsol": 997.0, "RPBE": 959.0}, {"member": "β-Ga₂O₃", "note": "In r²SCAN it lies 27% above the host's phonon bands. The light atom with the largest share is N (42%), which is nearest to O at 1.43 Å and Ga at 1.91 Å.", "r²SCAN": 1024.0, "HSE06": 1089.0, "PBEsol": 1028.0, "RPBE": 1020.0}, {"member": "β-Si₃N₄", "note": "In r²SCAN it lies in the gap between the host's phonon bands, from 735 to 854 cm⁻¹. The light atom with the largest share is N (29%), which is nearest to N at 1.54 Å and Si at 1.70 Å. Its form may be metastable in r²SCAN. The defect has another mode, which lies higher and above the bands, but has no value here.", "r²SCAN": 813.0, "HSE06": 835.0}], "agreement": {"margin": 10.0, "all methods": {"on_each_member's_sign": {"agree": 15, "disagree": 0}, "on_each_pair's_order": {"agree": 100, "disagree": 0, "too_close_to_tell": 4}}, "HSE06 against r²SCAN": {"on_each_member's_sign": {"agree": 14, "disagree": 0}, "on_each_pair's_order": {"agree": 88, "disagree": 0, "too_close_to_tell": 3}, "mean_difference": 41.0, "mean_absolute_difference_as_percent_of_the_mean_size": 3.7, "mean_absolute_difference_in_changes_between_members_as_percent_of_their_mean_size": 8.0}, "PBEsol against r²SCAN": {"on_each_member's_sign": {"agree": 14, "disagree": 0}, "on_each_pair's_order": {"agree": 88, "disagree": 0, "too_close_to_tell": 3}, "mean_difference": -15.3, "mean_absolute_difference_as_percent_of_the_mean_size": 1.7, "mean_absolute_difference_in_changes_between_members_as_percent_of_their_mean_size": 8.2}, "RPBE against r²SCAN": {"on_each_member's_sign": {"agree": 14, "disagree": 0}, "on_each_pair's_order": {"agree": 89, "disagree": 0, "too_close_to_tell": 2}, "mean_difference": -28.6, "mean_absolute_difference_as_percent_of_the_mean_size": 2.5, "mean_absolute_difference_in_changes_between_members_as_percent_of_their_mean_size": 6.0}}}]}